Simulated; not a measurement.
{"formula": "RaAg2SnS4", "space_group": "I222", "property": "orbital make-up of the electronic states", "method": {"name": "r²SCAN+rVV10, with Löwdin's projections of the states", "program": "our DFT code", "known_error": "In our tests on 61 crystals, our DFT code and VASP agreed within 0.05 eV on a centre and 1 point on a share nine times in ten, but another choice of orbitals often changes a share by 10 to 60% of itself, and typically moves a centre by 0.1 eV, or by 0.3 for an early metal's d and 0.7 for a metal's p."}, "notes": ["Our DFT code projects the states on free atoms' orbitals, made orthogonal by Löwdin's method, and our own script averages over energy, so counts and shares are approximate.", "A shell's centre is the mean energy of the middle 80% of its filled states, over all its element's atoms, and its marks are the means around their 10% and 90% points. Its count includes its share of the bonds, so a formally empty shell has one too.", "Energies are from the valence-band top, and states are counted down to −12 eV, or −17 for Sn 5s, Sn 5p and S 3p. A shell may have gaps between its marks, so its centre is a mean and needn't be a level. Weight in a distant band can pull a mark far out, and the centre too.", "The shares of the highest filled and the lowest empty state are means over any states that are degenerate with them. Those within 0.3 eV can differ, since a flatter band nearby can outweigh that state.", "The empty d shell of Ra is projected on for the shares, and not for the counts.", "The d shell of Ra is wide enough to take in part of the neighbours' states, so its weight in the filled states can be too high.", "These states are calculated without spin–orbit coupling, which would split Sn 5p.", "The remaining notes are on the crystal's structure and ground state.", "Nearly all the compounds of Ra from which the hull is built are copies of like elements' compounds, so a missing competing phase is likelier than usual.", "r²SCAN+rVV10 puts Cu's and Ag's filled d levels too high, so such a compound's gap is typically 0.6 to 1.1 eV too narrow, and can close."], "caution": "Some of these results are doubtful; see the notes after them.", "structure": {"cell": {"a": 6.823, "b": 7.263, "c": 8.29}, "sites": [["Ag", "4i", 0, 0, 0.3155], ["Ra", "2b", 0.5, 0, 0], ["Sn", "2d", 0, 0.5, 0], ["S", "8k", 0.2029, 0.309, 0.168]], "relaxed_in": "r²SCAN+rVV10", "starting_structure": "a guess, made by putting other elements into another crystal's structure, with its cell estimated from like compounds, by learned potentials and a fit to DFT's volumes"}, "values": {"filled_shells": {"Ag 4d": {"electrons_per_atom": 9.8, "centre_eV": -4.02, "lower_mark_eV": -5.2, "upper_mark_eV": -2.4}, "Sn 5s": {"electrons_per_atom": 1.2, "centre_eV": -9.5, "lower_mark_eV": -14.4, "upper_mark_eV": -6.6}, "Sn 5p": {"electrons_per_atom": 2.0, "centre_eV": null, "lower_mark_eV": null, "upper_mark_eV": -3.0}, "S 3p": {"electrons_per_atom": 4.9, "centre_eV": -3.38, "lower_mark_eV": -5.9, "upper_mark_eV": -1.7}}, "shares_within_0.3_eV_of_the_valence_band_top_percent": {"S 3p": 63, "Ag 4d": 29, "Sn 5p": 1, "the rest": 7}, "shares_within_0.3_eV_of_the_conduction_band_bottom_percent": {"S 3p": 24, "Sn 5s": 14, "Ra 6d": 4, "Ag 4d": 4, "the rest": 52}, "shares_of_the_highest_filled_state_percent": {"S 3p": 65, "Ag 4d": 29, "the rest": 5}, "shares_of_the_lowest_empty_state_percent": {"S 3p": 19, "Sn 5s": 13, "Ra 6d": 5, "Ag 4d": 5, "the rest": 58}}, "ground_state": {"method": "r²SCAN+rVV10", "program": "our DFT code", "energy_above_hull_meV_per_atom": 0, "magnetic_order": "none"}, "notes_on_the_results": {"notes": ["Part of Sn 5p lies far down, among the s bands, which pull its lower mark down to −13.5 eV, and can pull its centre too, which comes out at −6.95 eV, so neither is given as a value.", "The rest of the states lies in shells that aren't named, such as most elements' outer s, or in no orbital, as between the atoms. At the conduction-band bottom it is so large that the named shells are a poor description. Most metals' empty p shells aren't projected on, so their neighbours' counts and shares take in part of that weight."]}, "run_times": {"this_property": ["Our DFT code, r²SCAN+rVV10 single point with density of states, 2 runs (8 atoms, 6×6×6 k-mesh, 11×11×11 k-mesh for the density of states): 22 s each on 16 vCPUs (AMD EPYC).", "Of these, the runs added for the analysis of the shells (methods run: r²SCAN+rVV10) used 5.9 vCPU-minutes.", "Of these, the runs added for the analysis of the band edges (methods run: r²SCAN+rVV10) used 5.9 vCPU-minutes.", "A calculation may also rest on runs that weren't added for it."]}}